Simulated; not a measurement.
{"material": "Pnma LaRhO₃(100) on Fm-3m K₂Se(110)", "family": "junctions of semiconductors and insulators", "design": {"substrate": "K2Se", "film": "LaRhO3", "fit": 1}, "method": "One abrupt interface between two stoichiometric slabs in vacuum, at 0 K, with the film strained to the substrate. Indices are on the axes of each space group's standard setting. Each crystal was relaxed beforehand in r²SCAN+rVV10 in VASP. The learned potential PET-MAD ranked its faces and endings, and with D3 chose the arrangement, and but for magnetic metals and some other magnets set the film's thinning and inner displacements and each slab's far face, which DFT holds as they are. r²SCAN+rVV10 in our DFT code (PAW, 480 eV, dipole correction) relaxed up to 6 Å on each side of the interface, and the same atoms of each slab alone, for up to three pairs of endings. The values are those of the pair with the highest work of separation less the cost of its two cuts, which is the potential's less what the bare slabs gain in DFT. Band edges are those of the unstrained bulk crystals in HSE06, plus any spin–orbit shift from r²SCAN in VASP, lined up by the atoms' potentials in each slab's middle, and followed to the interface along any field there.", "check_against_measurements": {"summary": "The valence offsets were compared with published measurements on 103 pairs, whatever face was measured, and the conduction offsets on 40, many of them derived from measured gaps. They were 0.91 and 0.93 eV off (root mean square). Half of the valence offsets were within 0.38 eV, but 19 missed by over 1 eV, and the worst by 3.9 eV. Sorted afterwards, those with a face that is said to be made neutral by a partly filled plane, or with a warning of a field, did no better than predicting no change, and those with a gap of over 6 eV were about 1.2 eV off. The work and the dipole are unchecked. About a fifth of the library was added after this comparison: most of its magnets, ordered alloys and semimetals, every crystal of over 24 atoms, and those with Pr, Nd or a noble gas.", "properties": {"valence offset": {"bar": "missed, with a mean error in a change of 0.92 eV, against a bar of 0.35 and 1.76 for predicting no change", "least_change_taken_as_resolved": "0.95 eV"}, "conduction offset": {"bar": "missed, with a mean error in a change of 0.70 eV, against a bar of 0.35 and 1.42 for predicting no change", "least_change_taken_as_resolved": "0.95 eV"}}}, "known_limit": "Our DFT code often warns that a k-mesh, which is shifted off Γ, lacks the crystal's symmetry. For 107 bulk crystals with that warning, the HSE06 gaps were within 0.1 eV of VASP's. Its effect on the slabs is untested.", "warnings": ["Nothing tests how far the two crystals would react in time, or whether this interface could be grown. Other faces, endings or oxygen contents can give very different values."], "caution": "Some of these results are doubtful; see the notes after them.", "substrate": {"formula": "K2Se", "space_group": "Fm-3m", "lattice_lengths_A": [7.636, 7.636, 7.636], "face": "(110)", "cells_in_the_ending": 1, "outer_planes_before_relaxing": "K₂Se, K₂Se at 2.7 Å", "on_the_relaxed_bare_face": "each element's outermost atom lies at a depth of 0.0 Å for K and 0.1 Å for Se", "hse06_gap_eV": 2.96, "r2scan_rvv10_gap_without_spin_orbit_coupling_eV": 2.48, "spin_orbit_coupling_included": true, "bare_ionisation_energy_eV": 4.56, "bare_electron_affinity_eV": 1.6}, "film": {"formula": "LaRhO3", "space_group": "Pnma", "lattice_lengths_A": [5.721, 7.881, 5.514], "face": "(100)", "cells_in_the_ending": 1, "outer_planes_before_relaxing": "O₂, LaO at 0.9 Å, Rh₂O at 1.2 Å, La at 1.5 Å", "on_the_relaxed_bare_face": "each element's outermost atom lies at a depth of 0.0 Å for O, 0.5 Å for La and 1.1 Å for Rh", "note": "The lattice lengths are the unstrained crystal's, and the bare levels the strained film's.", "hse06_gap_eV": 2.15, "r2scan_rvv10_gap_without_spin_orbit_coupling_eV": 0.87, "spin_orbit_coupling_included": true, "bare_ionisation_energy_eV": 5.46, "bare_electron_affinity_eV": 3.31}, "fit": "1 cell of LaRhO₃(100) on 1 of K₂Se(110), with [001] along [1-10], in 41.2 Å² and 101 atoms; the film is strained by −2.1% and −3.1% in the plane and +3.5% along its normal", "values": {"valence_offset_eV": 0.73, "conduction_offset_eV": -0.08, "work_of_separation_J_per_m2": 1.03, "shortest_distance_across_A": 2.53, "interface_dipole_eV": 1.63, "alignment": "between types I and II, as the two conduction edges are nearly level"}, "standard_errors": {}, "definitions": {"valence_offset_eV": "The film's valence edge less the substrate's.", "conduction_offset_eV": "The film's conduction edge less the substrate's.", "work_of_separation_J_per_m2": "The energy to part the interface into two relaxed slabs, with the film still strained.", "shortest_distance_across_A": "The shortest distance between an atom of the substrate and one of the film.", "interface_dipole_eV": "How far joining raises the film's levels against the substrate's, from where a common vacuum level puts them."}, "search": ["the learned potential PET-MAD, with D3's dispersion, relaxed 32 placings of 2 pairs of endings, and has a work of separation of 1.10 J/m² for this one", "K₂Se ends, before relaxing and in one cell of its face, in K₂Se, K₂Se at 2.7 Å", "LaRhO₃ ends, before relaxing and in one cell of its face, in O₂, LaO at 0.9 Å, Rh₂O at 1.2 Å, La at 1.5 Å"], "other_endings": ["in the same DFT with LaRhO₃ ending in O, O at 0.6 Å, LaO at 1.5 Å, Rh₂O at 1.8 Å (the cut goes through a plane of O₂, and leaves it partly filled, with O), which ranks 0.39 J/m² behind: valence offset −0.43 eV, conduction offset −1.25 eV, dipole +1.10 eV and work of separation 0.79 J/m², with a bare ionisation energy of 6.09 eV for LaRhO₃ and O–K nearest across (its joined cell's furthest atom, of O, moved 1.18 Å; less sure, for states deep in a bare slab's gap)"], "bonding": "shortest distance across 2.53 Å (O–K, the film's atom first); contacts within 1.17 times their covalent radii and 0.7 Å of both atoms' shortest: O–K 9.7 per nm² at 2.53–2.79 Å, Rh–Se 2.4 per nm² at 2.80 Å, La–Se 2.4 per nm² at 3.07 Å, La–K 2.4 per nm² at 3.20 Å", "structure": {"cell_A": [[5.4, 0.0, 0.0], [0.0, 7.636, 0.0], [0.0, 0.0, 56.0]], "symbols": "K K Se K K Se K K Se K K Se K K Se K K Se K K Se O O La O Rh Rh O La O O O O La O Rh Rh O La O O O O La O Rh Rh O La O O O O La O Rh Rh O La O O O O La O Rh Rh O La O O O O La O Rh Rh O La O O O O La O Rh Rh O La O O O O La O Rh Rh O La O O", "substrate_atoms": 21, "positions_from_the_learned_potential_A": [[2.7, 1.77, 7.59], [2.7, 5.87, 7.59], [5.39, 7.63, 7.73], [5.4, 5.72, 10.3], [5.4, 1.92, 10.3], [2.69, 3.82, 10.18], [2.7, 1.91, 12.95], [2.7, 5.73, 12.95], [0.0, 0.0, 12.95], [0.0, 5.73, 15.65], [5.4, 1.91, 15.65], [2.7, 3.82, 15.65], [2.7, 1.91, 18.35], [2.7, 5.73, 18.35], [0.0, 0.0, 18.35], [5.39, 5.76, 21.12], [0.06, 1.94, 21.02], [2.71, 3.81, 20.95], [2.81, 1.79, 23.49], [2.4, 5.37, 23.83], [0.29, 0.11, 23.9], [0.53, 7.2, 48.41], [0.53, 3.11, 48.41], [1.52, 5.16, 47.83], [3.76, 1.34, 47.64], [4.31, 3.16, 47.3], [4.31, 7.14, 47.31], [4.73, 5.15, 47.15], [1.4, 1.34, 47.14], [2.5, 6.7, 46.21], [2.5, 3.6, 46.21], [5.15, 7.38, 45.49], [5.15, 2.93, 45.49], [4.01, 5.16, 44.83], [2.02, 1.34, 44.76], [1.47, 3.24, 44.45], [1.47, 7.06, 44.45], [0.9, 5.16, 44.18], [4.24, 1.34, 43.98], [3.13, 6.72, 43.21], [3.14, 3.6, 43.22], [0.45, 7.42, 42.64], [0.44, 2.89, 42.64], [1.58, 5.16, 41.85], [3.61, 1.34, 41.66], [4.17, 3.25, 41.45], [4.17, 7.06, 41.45], [4.73, 5.16, 41.23], [1.36, 1.34, 41.05], [2.5, 6.7, 40.26], [2.49, 3.6, 40.26], [5.2, 7.42, 39.67], [5.2, 2.89, 39.68], [4.06, 5.16, 38.89], [2.03, 1.34, 38.7], [1.47, 3.25, 38.49], [1.47, 7.06, 38.49], [0.91, 5.16, 38.27], [4.28, 1.34, 38.08], [3.14, 6.7, 37.29], [3.15, 3.6, 37.3], [0.45, 7.42, 36.71], [0.44, 2.89, 36.72], [1.58, 5.16, 35.93], [3.61, 1.34, 35.74], [4.17, 3.25, 35.52], [4.17, 7.06, 35.53], [4.73, 5.16, 35.31], [1.36, 1.34, 35.12], [2.5, 6.7, 34.33], [2.49, 3.6, 34.34], [5.2, 7.42, 33.75], [5.2, 2.89, 33.75], [4.06, 5.16, 32.97], [2.03, 1.34, 32.78], [1.47, 3.25, 32.56], [1.47, 7.06, 32.57], [0.91, 5.16, 32.35], [4.28, 1.34, 32.16], [3.14, 6.7, 31.37], [3.15, 3.6, 31.38], [0.42, 7.4, 30.79], [0.45, 2.89, 30.8], [1.57, 5.15, 30.02], [3.61, 1.34, 29.83], [4.19, 3.26, 29.58], [4.15, 7.06, 29.58], [4.73, 5.17, 29.3], [1.35, 1.32, 29.2], [2.45, 6.68, 28.4], [2.5, 3.56, 28.52], [5.18, 7.44, 27.84], [5.26, 2.95, 27.84], [4.13, 5.22, 26.94], [2.05, 1.39, 26.91], [1.62, 3.38, 26.7], [1.52, 7.08, 26.58], [1.03, 5.16, 26.21], [4.31, 1.36, 26.33], [3.23, 6.97, 25.61], [3.23, 3.47, 25.51]], "relaxed_positions_A": [[2.7, 1.77, 7.59], [2.7, 5.87, 7.59], [5.39, 7.63, 7.73], [5.4, 5.72, 10.3], [5.4, 1.92, 10.3], [2.69, 3.82, 10.18], [2.7, 1.91, 12.95], [2.7, 5.73, 12.95], [0.0, 0.0, 12.95], [0.0, 5.73, 15.65], [5.4, 1.91, 15.65], [2.7, 3.82, 15.65], [2.7, 1.91, 18.35], [2.7, 5.73, 18.35], [0.0, 0.0, 18.35], [5.41, 5.75, 21.16], [0.08, 1.92, 21.05], [2.75, 3.79, 20.96], [2.87, 1.74, 23.51], [2.43, 5.33, 23.83], [0.38, 0.05, 24.01], [0.47, 7.23, 48.38], [0.47, 3.13, 48.38], [1.46, 5.18, 47.8], [3.7, 1.36, 47.61], [4.25, 3.19, 47.27], [4.25, 7.17, 47.27], [4.67, 5.18, 47.12], [1.34, 1.36, 47.11], [2.44, 6.73, 46.18], [2.44, 3.63, 46.18], [5.09, 7.41, 45.46], [5.09, 2.96, 45.46], [3.95, 5.18, 44.79], [1.96, 1.36, 44.73], [1.41, 3.27, 44.42], [1.41, 7.09, 44.42], [0.84, 5.18, 44.15], [4.19, 1.37, 43.95], [3.07, 6.74, 43.18], [3.08, 3.62, 43.18], [0.39, 7.45, 42.6], [0.38, 2.91, 42.61], [1.52, 5.18, 41.82], [3.55, 1.36, 41.63], [4.11, 3.27, 41.41], [4.11, 7.09, 41.42], [4.67, 5.18, 41.2], [1.3, 1.36, 41.01], [2.44, 6.73, 40.22], [2.43, 3.63, 40.23], [5.14, 7.45, 39.64], [5.14, 2.91, 39.64], [4.0, 5.18, 38.86], [1.97, 1.36, 38.67], [1.41, 3.27, 38.45], [1.41, 7.09, 38.46], [0.85, 5.18, 38.24], [4.22, 1.36, 38.05], [3.08, 6.73, 37.26], [3.09, 3.63, 37.27], [0.39, 7.45, 36.68], [0.38, 2.91, 36.68], [1.52, 5.18, 35.9], [3.55, 1.36, 35.71], [4.11, 3.27, 35.49], [4.11, 7.09, 35.5], [4.67, 5.18, 35.28], [1.3, 1.36, 35.09], [2.44, 6.73, 34.3], [2.43, 3.63, 34.31], [5.14, 7.45, 33.72], [5.14, 2.91, 33.72], [4.0, 5.18, 32.94], [1.97, 1.36, 32.75], [1.41, 3.27, 32.53], [1.41, 7.09, 32.53], [0.85, 5.18, 32.32], [4.22, 1.36, 32.13], [3.08, 6.73, 31.34], [3.09, 3.63, 31.35], [0.37, 7.44, 30.77], [0.4, 2.91, 30.78], [1.53, 5.19, 29.99], [3.58, 1.37, 29.78], [4.15, 3.28, 29.57], [4.1, 7.08, 29.56], [4.69, 5.19, 29.32], [1.32, 1.34, 29.2], [2.44, 6.7, 28.34], [2.48, 3.62, 28.47], [5.17, 7.47, 27.84], [5.24, 2.97, 27.86], [4.12, 5.26, 26.94], [2.04, 1.4, 26.91], [1.62, 3.39, 26.69], [1.5, 7.12, 26.51], [1.01, 5.19, 26.23], [4.29, 1.38, 26.35], [3.22, 7.0, 25.57], [3.24, 3.48, 25.51]], "largest_force_eV_per_A": 0.052}, "notes_on_the_results": {"warnings": ["In the slab of LaRhO₃, the elements' potentials have shifted from the bulk's by amounts that differ by 0.28 eV, and their mean places its edges.", "Alone, the slab of LaRhO₃ has states deep in its gap, as a face that isn't fully reconstructed does. Its bare levels, the dipole and the work may therefore be far from a real surface's, and so may the line-up where the crystals hardly bond."]}, "run_times": ["structure search with the learned potential PET-MAD and D3 (101 atoms): 355 s on 16 vCPUs (AMD EPYC).", "r²SCAN+rVV10 potentials and edges of a bulk crystal in our DFT code, 2 runs (3 to 20 atoms): 5 to 6 s each on 16 vCPUs (AMD EPYC).", "HSE06 band edges of a bulk crystal in our DFT code (3 atoms): 11 s on 16 vCPUs (AMD EPYC).", "HSE06 band edges of a bulk crystal in our DFT code (20 atoms): 7 s on 60 vCPUs (AMD EPYC).", "r²SCAN+rVV10 relaxation of a slab in our DFT code, 5 runs (21 to 101 atoms): 15 to 444 s each on 16 vCPUs (AMD EPYC, Intel Xeon).", "r²SCAN+rVV10 single point of a slab in our DFT code, 5 runs (21 to 101 atoms): 34 to 388 s each on 16 vCPUs (AMD EPYC, Intel Xeon)."]}